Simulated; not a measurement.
{"reaction": "W(CH3)6 + SiF2 → W(SiF2CH3)(CH3)5", "what": "Insertion in the gas: SiF2 inserts into the W–CH3 bond.", "about": "One reaction of two uncharged molecules in the gas. The first is a precursor for atomic layer or chemical vapour deposition, a fragment of one or the product of its earlier exchanges, and the other a co-reactant, etchant, by-product or radical that it may meet. Such reactions run where doses overlap, and are only analogues of those on a surface. The reaction was listed by rule, so the same pair may react faster in another way, and its molecules may never have been made. Each is taken as a monomer, though some, such as BH3 and many of Al's, dimerise. Formulas show which atoms are joined, and no multiple bonds.", "method": {"program": "PySCF 2.15.1, in Gaussian basis sets with density fitting. Elements beyond Kr have scalar-relativistic core potentials, and lighter ones no relativity.", "search": "The learned potential OrbMol-v2 searched each molecule's shapes, conformers and spins. It sought the path from random guesses with the bonds half made, and by drawing the free molecules together, and followed each saddle down on both sides. Isomers of one complex are taken to interconvert freely.", "structures": "The lowest few forms of each molecule and the lowest path's saddles were relaxed in ωB97X-D3(BJ), in def2-TZVP with def2-SVP on C and H. So were that path's intermediates, and the reactants' complex and the deepest one where the potential binds them by over 34 kJ/mol, in one whole spin. That functional also gave the harmonic vibrations (by finite differences), the dipoles, the Mayer bond orders and the Hirshfeld charges, whose free atoms are spherical, spin-restricted Hartree–Fock ones. A structure that is marked as repeated is ωB97X-V's instead, as are its vibrations.", "energies": "Single points on those structures in def2-TZVPD, with no counterpoise correction. ωB97M-V is the main method, and each molecule has the spin that is lowest in it. Open shells are unrestricted, and so is a singlet saddle, pair's complex or molecule with a partly filled d shell, where ωB97X-D3(BJ) finds that lower. Those states were tested for stability only in that functional, from which the others start. The d⁰ molecules of Cr, Ru and Os were tested too, unless a doubt says otherwise, but are taken as open shells only where all four functionals prefer that by 8 kJ/mol or more, since exact exchange favours it. Other singlet molecules are restricted and untested. r²SCAN has no exact exchange, and usually puts barriers too low. Spin–orbit coupling is left out, but for the levels of free O, OH and halogen atoms, which are from separate first-order PBE0 runs in our DFT code.", "thermal_terms": "Ideal gases at 1 bar, of rigid rotors with unscaled harmonic vibrations, each in one conformer. The entropy of modes under about 100 cm⁻¹ is damped by Grimme's formula. All the methods share these terms.", "rates": "Transition-state theory from the free reactants over each saddle, with Eckart's tunnelling. That is in series with their meeting, as hard spheres 5 Å across, and with the products' parting, by detailed balance with such a meeting (or for a single product, with its falling apart at kT/h). They're forward rates, in the limit of high pressure, with any complex in a steady state. An error of 10 kJ/mol changes one eightfold at 300 °C. The shared entropies' error can be tenfold too, and isn't in the spread."}, "known_errors": ["Against measurements on small molecules, ωB97M-V missed three of our five marks. Its reaction enthalpies are off by 7 kJ/mol on average (8%) in 27 cases with no transition metal, which passed, and by 20 (24%) in 14 with one, which missed. Its 16 rates of abstraction are off threefold on average, which passed. Its 12 other rates are off twentyfold, and their changes between like cases by 106%, which missed. The worst are its only two of transition metals: Ti(NMe2)4 with NH3 is ten million times too slow, for no known reason, and Fe(CO)4 with H2, which changes spin, 20,000 times too fast. Its 20 activation energies are off by 7 kJ/mol (42%), which missed. In that order CCSD(T), which lacks that Ti case, is off by 6%, 16%, elevenfold, eightfold and 21%. Four more cases have no calculated rate. Nearly all the rates are of silanes and germanes, and none is of Mo, W, Ru, Rh or Ir, nor of an exchange between centres, a silylation, an addition to an oxo or a transfer of O.", "In 47 random cases with a rate, most of them small, a separate search from other random starts gave one over ten times higher in 1 (2%), by 300,000 times, and over ten times lower in 2.", "DFT refines only the potential's lowest saddle for a stage, unless that fails. "], "molecules": {"W(CH3)6": {"spin": "singlet", "reacting_bonds": ["W–C 2.13 Å, order 1.09"], "charges_e": ["W +0.64"], "dipole_D": 1.19, "symmetry_number": 3}, "SiF2": {"spin": "singlet", "dipole_D": 1.09, "symmetry_number": 2}, "W(SiF2CH3)(CH3)5": {"spin": "singlet", "reacting_bonds": ["W–Si 2.50 Å, order 0.92", "Si–C 1.86 Å, order 1.16"], "charges_e": ["W +0.53", "Si +0.37"], "dipole_D": 2.86, "symmetry_number": 1}}, "the_parted_bond_in_the_product": "W–C 3.99 Å, order 0.00", "reaction_enthalpy_at_298_K_kJ_mol": {"ωB97M-V": -200.2, "PW6B95-D3(BJ)": -212.3, "PBE0-D3(BJ)": -226.3, "r²SCAN-D4": -225.5, "range": "26.1 kJ/mol, 12% of their mean size", "signs": "agree"}, "of_which_zero_point_kJ_mol": 7.8, "reaction_entropy_at_298_K_J_mol_K": -168.9, "ωB97M-V_reaction_free_energy_at_1_bar_kJ_mol": {"100 °C": -136.6, "200 °C": -118.9, "300 °C": -101.4, "400 °C": -83.9}, "paths": [{"whole_spin": "singlet", "tries": 128, "path": "The lowest found. A lower one may exist.", "stages": [{"repeated": "So it was repeated in ωB97X-V, which gave any structure and vibrations here. ", "saddle_between": "the reactants' complex and the product, by descents on the potential, whose saddle is like this one", "imaginary_mode_cm-1": "96i", "enthalpy_over_the_free_reactants_at_298_K_kJ_mol": {"ωB97M-V": 0.1, "PW6B95-D3(BJ)": -7.4, "PBE0-D3(BJ)": -6.4, "r²SCAN-D4": -5.2, "range": "7.5 kJ/mol, of values near zero", "signs": "too near zero to tell"}, "of_which_zero_point_kJ_mol": 3.4, "entropy_at_298_K_J_mol_K": -173.1, "parting": ["W–C 2.17 Å, order 1.01"], "forming": ["W–Si 3.28 Å, order 0.35", "Si–C 2.84 Å, order 0.10"], "charge_on_the_first_reactants_atoms_e": 0.02, "structure_Å": "W 0.00 0.00 0.00; C 0.20 -2.02 -0.68; H 0.26 -1.96 -1.79; H 1.18 -2.39 -0.32; H -0.57 -2.76 -0.42; C -1.12 1.18 1.47; H -2.10 1.56 1.13; H -0.48 2.04 1.71; H -1.29 0.64 2.42; C 1.36 0.07 1.70; H 1.83 1.06 1.53; H 2.16 -0.68 1.56; H 1.05 0.08 2.75; C 1.71 0.47 -1.21; H 2.12 1.47 -1.04; H 2.48 -0.27 -0.93; H 1.51 0.36 -2.29; C -2.06 -0.53 -0.50; H -2.81 0.27 -0.42; H -2.05 -0.89 -1.55; H -2.38 -1.37 0.14; C -0.67 1.69 -1.17; H -0.60 1.41 -2.23; H 0.03 2.53 -1.00; H -1.69 2.04 -0.96; F -0.50 -1.43 4.06; Si -0.37 -2.01 2.56; F 0.93 -2.94 2.72"}]}], "rates": {"°C": [100, 200, 300, 400], "log10_rate_constant_cm3_per_molecule_and_s": {"ωB97M-V": [-15.5, -15.4, -15.3, -15.2], "PW6B95-D3(BJ)": [-14.5, -14.6, -14.6, -14.6], "PBE0-D3(BJ)": [-14.6, -14.7, -14.7, -14.7], "r²SCAN-D4": [-14.8, -14.8, -14.8, -14.8], "range": [1.0, 0.8, 0.7, 0.6]}, "ωB97M-V_log10_chance_per_collision": [-6.0, -5.9, -5.9, -5.8], "ωB97M-V_limited_at_300_°C_by": "a saddle", "ωB97M-V_tunnelling_factor_at_the_highest_saddle": [1.0, 1.0, 1.0, 1.0]}, "doubts": ["A single product has to lose its energy in collisions, so at a reactor's low pressure the rate can be far lower, or the product may fall apart in another way.", "Some of these results are doubtful; see the notes after them."], "notes_on_the_results": {"doubts": ["Its highest saddle lies below the free reactants in electronic energy, where transition-state theory overstates the rate. No barrier was sought on the way into the complex before it."]}, "run_times": ["search over shapes, conformers and spins, with the learned potential OrbMol-v2, 2 runs (25 to 28 atoms): 59 to 148 s each on 16 vCPUs (AMD EPYC, Intel Xeon).", "ωB97X-D3(BJ) relaxations and vibrations, and single points in four functionals, in PySCF (25 atoms): 1,721 s on 8 vCPUs (AMD EPYC).", "search over shapes, conformers and spins, with the learned potential OrbMol-v2 (3 atoms): 10 s on 4 vCPUs (AMD EPYC).", "ωB97X-D3(BJ) relaxations and vibrations, and single points in four functionals, in PySCF (3 atoms): 40 s on 4 vCPUs (AMD EPYC).", "ωB97X-D3(BJ) relaxations and vibrations, and single points in four functionals, in PySCF (28 atoms): 2,674 s on 16 vCPUs (AMD EPYC).", "search for a reaction's path, with the learned potential OrbMol-v2, 2 runs (28 atoms): 1,102 to 1,202 s each on 16 vCPUs (AMD EPYC).", "ωB97X-D3(BJ) saddle search and vibrations, and single points in four functionals, in PySCF (28 atoms): 4,404 s on 16 vCPUs (AMD EPYC).", "ωB97X-V saddle search and vibrations, and single points in four functionals, in PySCF (28 atoms): 3,343 s on 32 vCPUs (AMD EPYC)."]}